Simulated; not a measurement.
{"material": "P6₃/mmc SrAgP(10-10) on P4₂/mnm MnO₂(100)", "family": "junctions of semiconductors and insulators", "design": {"substrate": "MnO2", "film": "SrAgP", "fit": 1}, "method": "One abrupt interface between two stoichiometric slabs in vacuum, at 0 K, with the film strained to the substrate. Indices are on the axes of each space group's standard setting. Each crystal was relaxed beforehand in r²SCAN+rVV10 in VASP. The learned potential PET-MAD ranked its faces and endings, and with D3 chose the arrangement, and but for magnetic metals and some other magnets set the film's thinning and inner displacements and each slab's far face, which DFT holds as they are. r²SCAN+rVV10 in our DFT code (PAW, 480 eV, dipole correction) relaxed up to 6 Å on each side of the interface, and the same atoms of each slab alone, for up to three pairs of endings. The values are those of the pair with the highest work of separation less the cost of its two cuts, which is the potential's less what the bare slabs gain in DFT. Band edges are those of the unstrained bulk crystals in HSE06, plus any spin–orbit shift from r²SCAN in VASP, lined up by the atoms' potentials in each slab's middle, and followed to the interface along any field there.", "check_against_measurements": {"summary": "The valence offsets were compared with published measurements on 103 pairs, whatever face was measured, and the conduction offsets on 40, many of them derived from measured gaps. They were 0.91 and 0.93 eV off (root mean square). Half of the valence offsets were within 0.38 eV, but 19 missed by over 1 eV, and the worst by 3.9 eV. Sorted afterwards, those with a face that is said to be made neutral by a partly filled plane, or with a warning of a field, did no better than predicting no change, and those with a gap of over 6 eV were about 1.2 eV off. The work and the dipole are unchecked. About a fifth of the library was added after this comparison: most of its magnets, ordered alloys and semimetals, every crystal of over 24 atoms, and those with Pr, Nd or a noble gas.", "properties": {"valence offset": {"bar": "missed, with a mean error in a change of 0.92 eV, against a bar of 0.35 and 1.76 for predicting no change", "least_change_taken_as_resolved": "0.95 eV"}, "conduction offset": {"bar": "missed, with a mean error in a change of 0.70 eV, against a bar of 0.35 and 1.42 for predicting no change", "least_change_taken_as_resolved": "0.95 eV"}}}, "warnings": ["HSE06 can miss a magnet's gap by over 1 eV. It makes those of iron(III)'s and chromium(III)'s oxides too wide, and those of manganese(II)'s compounds too narrow.", "Nothing tests how far the two crystals would react in time, or whether this interface could be grown. Other faces, endings or oxygen contents can give very different values."], "caution": "Some of these results are doubtful; see the notes after them.", "substrate": {"formula": "MnO2", "space_group": "P4_2/mnm", "lattice_lengths_A": [4.381, 4.381, 2.862], "face": "(100)", "cells_in_the_ending": 1, "outer_planes_before_relaxing": "O, Mn at 0.9 Å, O at 1.7 Å, O at 2.2 Å", "on_the_relaxed_bare_face": "each element's outermost atom lies at a depth of 0.0 Å for O and 0.9 Å for Mn", "space_group_note": "The group is that without the spins. The cell was relaxed in a magnetic order of lower symmetry.", "hse06_gap_eV": 1.77, "r2scan_rvv10_gap_without_spin_orbit_coupling_eV": 0.38, "spin_orbit_coupling_included": false, "bare_ionisation_energy_eV": 8.59, "bare_electron_affinity_eV": 6.82}, "film": {"formula": "SrAgP", "space_group": "P6_3/mmc", "lattice_lengths_A": [4.394, 4.394, 8.251], "face": "(10-10)", "cells_in_the_ending": 1, "outer_planes_before_relaxing": "Ag, P at 1.3 Å, Sr₂ at 2.5 Å", "on_the_relaxed_bare_face": "each element's outermost atom lies at a depth of 0.0 Å for Ag, 0.9 Å for P and 2.3 Å for Sr", "note": "The lattice lengths are the unstrained crystal's, and the bare levels the strained film's.", "hse06_gap_eV": 0.94, "r2scan_rvv10_gap_without_spin_orbit_coupling_eV": 0.6, "spin_orbit_coupling_included": true, "bare_ionisation_energy_eV": 3.73, "bare_electron_affinity_eV": 2.79}, "fit": "1 cell of SrAgP(10-10) on 3 of MnO₂(100), with [1-210] along [010], in 37.6 Å² and 126 atoms; the film is strained by +4.1% and −0.3% in the plane and −0.7% along its normal", "values": {"valence_offset_eV": 1.59, "conduction_offset_eV": 0.76, "work_of_separation_J_per_m2": 0.83, "shortest_distance_across_A": 2.09, "interface_dipole_eV": -3.27, "alignment": "staggered (type II), with the lower conduction edge in MnO₂ and the higher valence edge in SrAgP"}, "standard_errors": {"valence_offset_eV": 0.2, "conduction_offset_eV": 0.2, "interface_dipole_eV": 0.2}, "definitions": {"valence_offset_eV": "The film's valence edge less the substrate's.", "conduction_offset_eV": "The film's conduction edge less the substrate's.", "work_of_separation_J_per_m2": "The energy to part the interface into two relaxed slabs, with the film still strained.", "shortest_distance_across_A": "The shortest distance between an atom of the substrate and one of the film.", "interface_dipole_eV": "How far joining raises the film's levels against the substrate's, from where a common vacuum level puts them.", "standard_errors": "Rough allowances for tied endings, a field in a slab, charge in r²SCAN's bands or a semimetal's gap on the k-mesh. They aren't statistical, and leave out the method's own error."}, "search": ["the learned potential PET-MAD, with D3's dispersion, relaxed 32 placings, and has a work of separation of 0.67 J/m² for this one", "MnO₂ ends, before relaxing and in one cell of its face, in O, Mn at 0.9 Å, O at 1.7 Å, O at 2.2 Å", "SrAgP ends, before relaxing and in one cell of its face, in Ag, P at 1.3 Å, Sr₂ at 2.5 Å", "the potential has no spin, and was given Ge in place of Mn"], "other_endings": [], "bonding": "shortest distance across 2.09 Å (Ag–O, the film's atom first); contacts within 1.17 times their covalent radii and 0.7 Å of both atoms' shortest: Ag–O 2.7 per nm² at 2.09 Å", "magnetism": ["bulk MnO₂ is antiferromagnetic, with 2.7 µB on Mn, which came lowest from 7 collinear starts in VASP's r²SCAN before it was relaxed, by 5 meV for each magnetic atom; longer and non-collinear orders weren't tried, and the real crystal's may differ", "in our DFT code's spheres, which differ from VASP's, its magnetic atoms nearest the interface have 2.6 µB on Mn, against 2.4 µB on Mn at the bare face; inside the slab they have 2.4 µB on Mn", "MnO₂'s cells are counted as magnetic ones, and its slab's moments needn't cancel", "with spins started as in the bulk, the joined cell has 0.7 µB, and its parts 0.0"], "moments_of_the_structures_atoms_bohr_magnetons": [-0.03, -2.41, -0.03, 0.04, 2.38, 0.05, -0.04, -2.39, -0.05, 0.05, 2.4, 0.05, -0.05, -2.39, -0.05, 0.05, 2.4, 0.05, -0.05, -2.39, -0.05, 0.05, 2.4, 0.04, -0.06, -2.34, -0.04, 0.02, 2.61, -0.0, -0.03, -2.41, -0.03, 0.04, 2.38, 0.05, -0.04, -2.39, -0.05, 0.05, 2.4, 0.05, -0.05, -2.39, -0.05, 0.05, 2.4, 0.05, -0.05, -2.39, -0.05, 0.05, 2.4, 0.04, -0.05, -2.33, -0.03, 0.02, 2.57, 0.01, -0.03, -2.41, -0.03, 0.04, 2.38, 0.05, -0.04, -2.39, -0.05, 0.05, 2.4, 0.05, -0.05, -2.39, -0.05, 0.05, 2.4, 0.05, -0.05, -2.39, -0.05, 0.05, 2.4, 0.04, -0.05, -2.34, -0.03, 0.02, 2.59, -0.01, -0.0, -0.0, -0.0, -0.0, -0.0, -0.0, -0.0, -0.0, -0.0, -0.0, -0.0, -0.0, -0.0, -0.0, -0.0, -0.0, -0.0, -0.0, -0.0, -0.0, 0.0, 0.0, -0.0, -0.0, -0.0, -0.0, 0.0, 0.0, -0.0, 0.0, 0.0, -0.0, 0.0, 0.0, 0.0, -0.0], "structure": {"cell_A": [[0.0, 4.381, 0.0], [-8.587, 0.0, 0.0], [0.0, 0.0, 60.48]], "symbols": "O Mn O O Mn O O Mn O O Mn O O Mn O O Mn O O Mn O O Mn O O Mn O O Mn O O Mn O O Mn O O Mn O O Mn O O Mn O O Mn O O Mn O O Mn O O Mn O O Mn O O Mn O O Mn O O Mn O O Mn O O Mn O O Mn O O Mn O O Mn O O Mn O O Mn O Ag P Sr Sr Ag P Ag P Sr Sr Ag P Ag P Sr Sr Ag P Ag P Sr Sr Ag P Ag P Sr Sr Ag P Ag P Sr Sr P Ag", "substrate_atoms": 90, "positions_from_the_learned_potential_A": [[-5.73, 2.79, 6.64], [-4.3, 2.26, 7.61], [-5.72, 1.19, 8.38], [-4.29, 3.45, 9.01], [-5.72, 4.38, 9.82], [-4.29, 0.85, 10.67], [-5.73, 3.04, 11.18], [-4.29, 2.19, 12.03], [-5.72, 1.33, 12.89], [-4.29, 3.52, 13.37], [-5.72, 0.0, 14.22], [-4.29, 0.86, 15.08], [-5.72, 3.05, 15.56], [-4.29, 2.19, 16.41], [-5.72, 1.33, 17.27], [-4.29, 3.52, 17.75], [-5.72, 0.0, 18.6], [-4.29, 0.86, 19.46], [-5.72, 3.05, 19.94], [-4.29, 2.19, 20.79], [-5.72, 1.33, 21.65], [-4.29, 3.52, 22.13], [-5.72, 0.0, 22.98], [-4.29, 0.84, 23.87], [-5.73, 3.04, 24.38], [-4.3, 2.17, 25.19], [-5.72, 1.27, 26.05], [-4.3, 3.36, 26.66], [-5.73, 0.07, 27.42], [-4.28, 0.57, 28.43], [-2.86, 2.79, 6.64], [-1.43, 2.26, 7.61], [-2.86, 1.19, 8.38], [-1.43, 3.45, 9.01], [-2.86, 4.38, 9.82], [-1.43, 0.85, 10.67], [-2.86, 3.04, 11.18], [-1.43, 2.19, 12.03], [-2.86, 1.33, 12.89], [-1.43, 3.52, 13.37], [-2.86, 0.0, 14.22], [-1.43, 0.86, 15.08], [-2.86, 3.05, 15.56], [-1.43, 2.19, 16.41], [-2.86, 1.33, 17.27], [-1.43, 3.52, 17.75], [-2.86, 0.0, 18.6], [-1.43, 0.86, 19.46], [-2.86, 3.05, 19.94], [-1.43, 2.19, 20.79], [-2.86, 1.33, 21.65], [-1.43, 3.52, 22.13], [-2.86, 0.0, 22.98], [-1.43, 0.84, 23.87], [-2.86, 3.05, 24.39], [-1.43, 2.17, 25.18], [-2.87, 1.27, 26.04], [-1.43, 3.36, 26.67], [-2.88, 0.05, 27.37], [-1.43, 0.62, 28.35], [-0.0, 2.79, 6.64], [-7.16, 2.26, 7.61], [-8.59, 1.19, 8.38], [-7.16, 3.45, 9.01], [-8.59, 4.38, 9.82], [-7.16, 0.85, 10.67], [-0.0, 3.04, 11.18], [-7.16, 2.19, 12.03], [0.0, 1.33, 12.89], [-7.16, 3.52, 13.37], [0.0, 0.0, 14.22], [-7.16, 0.86, 15.08], [0.0, 3.05, 15.56], [-7.16, 2.19, 16.41], [0.0, 1.33, 17.27], [-7.16, 3.52, 17.75], [0.0, 0.0, 18.6], [-7.16, 0.86, 19.46], [0.0, 3.05, 19.94], [-7.16, 2.19, 20.79], [0.0, 1.33, 21.65], [-7.16, 3.52, 22.13], [0.0, 0.0, 22.98], [-7.16, 0.84, 23.87], [-0.0, 3.05, 24.39], [-7.15, 2.17, 25.19], [-8.58, 1.27, 26.04], [-7.15, 3.36, 26.66], [-8.57, 0.05, 27.37], [-7.17, 0.57, 28.43], [-5.75, 3.27, 53.84], [-5.74, 1.08, 52.88], [-3.6, 3.26, 51.56], [-7.9, 3.26, 51.56], [-5.76, 1.07, 50.37], [-1.46, 1.07, 50.5], [-1.46, 3.26, 49.14], [-5.75, 3.26, 49.12], [-3.61, 1.07, 47.87], [-7.9, 1.07, 47.87], [-5.75, 3.26, 46.61], [-1.46, 3.26, 46.61], [-1.46, 1.07, 45.35], [-5.75, 1.07, 45.36], [-3.61, 3.26, 44.09], [-7.9, 3.26, 44.09], [-5.75, 1.07, 42.84], [-1.46, 1.07, 42.83], [-1.46, 3.26, 41.58], [-5.75, 3.26, 41.58], [-3.61, 1.07, 40.32], [-7.9, 1.07, 40.32], [-5.75, 3.26, 39.06], [-1.46, 3.26, 39.05], [-1.46, 1.07, 37.8], [-5.75, 1.07, 37.8], [-3.61, 3.26, 36.54], [-7.9, 3.26, 36.54], [-5.75, 1.07, 35.24], [-1.46, 1.07, 35.33], [-1.46, 3.26, 34.1], [-5.76, 3.26, 33.95], [-3.57, 1.07, 32.76], [-7.93, 1.07, 32.75], [-1.46, 3.31, 31.65], [-1.46, 1.19, 30.52]], "relaxed_positions_A": [[-5.73, 2.79, 6.64], [-4.3, 2.26, 7.61], [-5.72, 1.19, 8.38], [-4.29, 3.45, 9.01], [-5.72, 4.38, 9.82], [-4.29, 0.85, 10.67], [-5.73, 3.04, 11.18], [-4.29, 2.19, 12.03], [-5.72, 1.33, 12.89], [-4.29, 3.52, 13.37], [-5.72, 0.0, 14.22], [-4.29, 0.86, 15.08], [-5.72, 3.05, 15.56], [-4.29, 2.19, 16.41], [-5.72, 1.33, 17.27], [-4.29, 3.52, 17.75], [-5.72, 0.0, 18.6], [-4.29, 0.86, 19.46], [-5.72, 3.05, 19.94], [-4.29, 2.19, 20.79], [-5.72, 1.33, 21.65], [-4.29, 3.52, 22.13], [-5.72, 0.0, 22.98], [-4.3, 0.86, 23.83], [-5.73, 3.05, 24.36], [-4.3, 2.19, 25.18], [-5.73, 1.28, 26.03], [-4.3, 3.39, 26.61], [-5.73, 0.03, 27.37], [-4.28, 0.56, 28.39], [-2.86, 2.79, 6.64], [-1.43, 2.26, 7.61], [-2.86, 1.19, 8.38], [-1.43, 3.45, 9.01], [-2.86, 4.38, 9.82], [-1.43, 0.85, 10.67], [-2.86, 3.04, 11.18], [-1.43, 2.19, 12.03], [-2.86, 1.33, 12.89], [-1.43, 3.52, 13.37], [-2.86, 0.0, 14.22], [-1.43, 0.86, 15.08], [-2.86, 3.05, 15.56], [-1.43, 2.19, 16.41], [-2.86, 1.33, 17.27], [-1.43, 3.52, 17.75], [-2.86, 0.0, 18.6], [-1.43, 0.86, 19.46], [-2.86, 3.05, 19.94], [-1.43, 2.19, 20.79], [-2.86, 1.33, 21.65], [-1.43, 3.52, 22.13], [-2.86, 0.0, 22.98], [-1.43, 0.86, 23.83], [-2.86, 3.06, 24.36], [-1.43, 2.18, 25.19], [-2.87, 1.28, 26.02], [-1.43, 3.38, 26.61], [-2.89, 0.01, 27.33], [-1.43, 0.57, 28.35], [-0.0, 2.79, 6.64], [-7.16, 2.26, 7.61], [-8.59, 1.19, 8.38], [-7.16, 3.45, 9.01], [-8.59, 4.38, 9.82], [-7.16, 0.85, 10.67], [-0.0, 3.04, 11.18], [-7.16, 2.19, 12.03], [0.0, 1.33, 12.89], [-7.16, 3.52, 13.37], [0.0, 0.0, 14.22], [-7.16, 0.86, 15.08], [0.0, 3.05, 15.56], [-7.16, 2.19, 16.41], [0.0, 1.33, 17.27], [-7.16, 3.52, 17.75], [0.0, 0.0, 18.6], [-7.16, 0.86, 19.46], [0.0, 3.05, 19.94], [-7.16, 2.19, 20.79], [0.0, 1.33, 21.65], [-7.16, 3.52, 22.13], [0.0, 0.0, 22.98], [-7.16, 0.86, 23.83], [-0.0, 3.06, 24.36], [-7.16, 2.19, 25.18], [-8.58, 1.28, 26.02], [-7.15, 3.38, 26.61], [-8.56, 0.0, 27.33], [-7.17, 0.56, 28.39], [-5.75, 3.32, 53.73], [-5.74, 1.13, 52.76], [-3.6, 3.31, 51.44], [-7.9, 3.31, 51.44], [-5.75, 1.12, 50.25], [-1.46, 1.12, 50.39], [-1.45, 3.31, 49.02], [-5.75, 3.31, 49.01], [-3.6, 1.12, 47.76], [-7.9, 1.12, 47.76], [-5.75, 3.31, 46.5], [-1.46, 3.31, 46.49], [-1.46, 1.12, 45.24], [-5.75, 1.12, 45.24], [-3.6, 3.31, 43.98], [-7.9, 3.31, 43.98], [-5.75, 1.12, 42.72], [-1.46, 1.12, 42.72], [-1.46, 3.31, 41.46], [-5.75, 3.31, 41.46], [-3.6, 1.12, 40.2], [-7.9, 1.12, 40.2], [-5.75, 3.31, 38.94], [-1.46, 3.31, 38.94], [-1.46, 1.12, 37.68], [-5.75, 1.12, 37.69], [-3.6, 3.31, 36.42], [-7.9, 3.31, 36.42], [-5.75, 1.11, 35.14], [-1.46, 1.12, 35.21], [-1.46, 3.31, 34.02], [-5.75, 3.3, 33.83], [-3.62, 1.11, 32.59], [-7.88, 1.11, 32.59], [-1.46, 3.39, 31.59], [-1.45, 1.42, 30.25]], "largest_force_eV_per_A": 0.061}, "notes_on_the_results": {"warnings": ["The slab of SrAgP carries a field, by which its levels are put 0.13 eV higher at the interface than in its middle. The values are less sure for that.", "In r²SCAN's narrower gaps the two crystals' bands overlap, so charge that passes between them may make the offsets too small."]}, "run_times": ["structure search with the learned potential PET-MAD and D3 (126 atoms): 186 s on 16 vCPUs (Intel Xeon).", "r²SCAN+rVV10 potentials and edges of a bulk crystal in our DFT code, 2 runs (6 atoms): 4 to 7 s each on 16 vCPUs (AMD EPYC).", "HSE06 band edges of a bulk crystal in our DFT code, 2 runs (6 atoms): 12 to 20 s each on 16 vCPUs (AMD EPYC, Intel Xeon).", "r²SCAN+rVV10 relaxation of a slab in our DFT code, 3 runs (36 to 126 atoms): 92 to 1,067 s each on 16 vCPUs (AMD EPYC, Intel Xeon).", "r²SCAN+rVV10 single point of a slab in our DFT code (126 atoms): 411 s on 60 vCPUs (Intel Xeon).", "r²SCAN+rVV10 single point of a slab in our DFT code, 2 runs (36 to 90 atoms): 32 to 135 s each on 16 vCPUs (AMD EPYC)."]}